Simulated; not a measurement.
{"material": "Pa-3 MgTe₂(110) on P-4m2 Ga₂AsP(100) [zincblende (110)]", "family": "junctions of semiconductors and insulators", "design": {"substrate": "Ga2AsP", "film": "MgTe2", "fit": 1}, "method": "One abrupt interface between two stoichiometric slabs in vacuum, at 0 K, with the film strained to the substrate. Indices are on the axes of each space group's standard setting. Each crystal was relaxed beforehand in r²SCAN+rVV10 in VASP. The learned potential PET-MAD ranked its faces and endings, and with D3 chose the arrangement, and but for magnetic metals and some other magnets set the film's thinning and inner displacements and each slab's far face, which DFT holds as they are. r²SCAN+rVV10 in our DFT code (PAW, 480 eV, dipole correction) relaxed up to 6 Å on each side of the interface, and the same atoms of each slab alone, for up to three pairs of endings. The values are those of the pair with the highest work of separation less the cost of its two cuts, which is the potential's less what the bare slabs gain in DFT. Band edges are those of the unstrained bulk crystals in HSE06, plus any spin–orbit shift from r²SCAN in VASP, lined up by the atoms' potentials in each slab's middle, and followed to the interface along any field there.", "check_against_measurements": {"summary": "The valence offsets were compared with published measurements on 103 pairs, whatever face was measured, and the conduction offsets on 40, many of them derived from measured gaps. They were 0.91 and 0.93 eV off (root mean square). Half of the valence offsets were within 0.38 eV, but 19 missed by over 1 eV, and the worst by 3.9 eV. Sorted afterwards, those with a face that is said to be made neutral by a partly filled plane, or with a warning of a field, did no better than predicting no change, and those with a gap of over 6 eV were about 1.2 eV off. The work and the dipole are unchecked. About a fifth of the library was added after this comparison: most of its magnets, ordered alloys and semimetals, every crystal of over 24 atoms, and those with Pr, Nd or a noble gas.", "properties": {"valence offset": {"bar": "missed, with a mean error in a change of 0.92 eV, against a bar of 0.35 and 1.76 for predicting no change", "least_change_taken_as_resolved": "0.95 eV"}, "conduction offset": {"bar": "missed, with a mean error in a change of 0.70 eV, against a bar of 0.35 and 1.42 for predicting no change", "least_change_taken_as_resolved": "0.95 eV"}}}, "warnings": ["Under this face, Ga₂AsP's ordered cell has planes with unlike shares of As and P, where a random alloy's are alike. So its bare levels and the values belong to this ordering and ending, and needn't be the alloy's.", "Ga₂AsP is a small ordered cell, which stands for a crystal whose mixed atoms are usually disordered. Its gap and band edges may differ from a random one's by a few tenths of an eV.", "Nothing tests how far the two crystals would react in time, or whether this interface could be grown. Other faces, endings or oxygen contents can give very different values."], "caution": "Some of these results are doubtful; see the notes after them.", "substrate": {"formula": "Ga2AsP", "space_group": "P-4m2", "lattice_lengths_A": [3.912, 3.912, 5.561], "face": "(100)", "cells_in_the_ending": 1, "outer_planes_before_relaxing": "GaP, GaAs at 2.0 Å", "on_the_relaxed_bare_face": "each element's outermost atom lies at a depth of 0.0 Å for P, 0.5 Å for Ga and 2.1 Å for As", "hse06_gap_eV": 1.76, "r2scan_rvv10_gap_without_spin_orbit_coupling_eV": 1.45, "spin_orbit_coupling_included": true, "bare_ionisation_energy_eV": 5.4, "bare_electron_affinity_eV": 3.64}, "film": {"formula": "MgTe2", "space_group": "Pa-3", "lattice_lengths_A": [7.043, 7.043, 7.043], "face": "(110)", "cells_in_the_ending": 1, "outer_planes_before_relaxing": "Te, Mg₂Te₂ at 1.1 Å, Te₂ at 2.4 Å (the cut goes through a plane of Te₂, and leaves it partly filled, with Te)", "on_the_relaxed_bare_face": "each element's outermost atom lies at a depth of 0.0 Å for Te and 1.6 Å for Mg", "note": "The lattice lengths are the unstrained crystal's, and the bare levels the strained film's.", "hse06_gap_eV": 1.74, "r2scan_rvv10_gap_without_spin_orbit_coupling_eV": 1.33, "spin_orbit_coupling_included": true, "bare_ionisation_energy_eV": 5.31, "bare_electron_affinity_eV": 3.57}, "fit": "1 cell of MgTe₂(110) on 3 of Ga₂AsP(100), with [001] along [011], in 65.3 Å² and 126 atoms; the film is strained by −3.3% and −3.8% in the plane and +2.6% along its normal", "values": {"valence_offset_eV": -0.29, "conduction_offset_eV": -0.31, "work_of_separation_J_per_m2": 0.59, "shortest_distance_across_A": 2.69, "interface_dipole_eV": -0.38, "alignment": "staggered (type II), with the lower conduction edge in MgTe₂ and the higher valence edge in Ga₂AsP"}, "standard_errors": {}, "definitions": {"valence_offset_eV": "The film's valence edge less the substrate's.", "conduction_offset_eV": "The film's conduction edge less the substrate's.", "work_of_separation_J_per_m2": "The energy to part the interface into two relaxed slabs, with the film still strained.", "shortest_distance_across_A": "The shortest distance between an atom of the substrate and one of the film.", "interface_dipole_eV": "How far joining raises the film's levels against the substrate's, from where a common vacuum level puts them."}, "search": ["the learned potential PET-MAD, with D3's dispersion, relaxed 32 placings of 2 pairs of endings, and has a work of separation of 0.55 J/m² for this one", "Ga₂AsP ends, before relaxing and in one cell of its face, in GaP, GaAs at 2.0 Å", "MgTe₂ ends, before relaxing and in one cell of its face, in Te, Mg₂Te₂ at 1.1 Å, Te₂ at 2.4 Å (the cut goes through a plane of Te₂, and leaves it partly filled, with Te)", "Ga₂AsP's indices are on its ordered cell's axes, and its (100) is the (110) face of its parent zincblende"], "other_endings": ["in the same DFT with Ga₂AsP ending in GaAs, GaP at 2.0 Å, which ranks 0.05 J/m² behind: valence offset −0.52 eV, conduction offset −0.54 eV, dipole −0.59 eV and work of separation 0.54 J/m², with a bare ionisation energy of 5.38 eV for Ga₂AsP and Mg–As nearest across (its joined cell's furthest atom, of Te, moved 0.66 Å)"], "bonding": "shortest distance across 2.69 Å (Te–Ga, the film's atom first); contacts within 1.17 times their covalent radii and 0.7 Å of both atoms' shortest: Te–Ga 3.1 per nm² at 2.69–2.73 Å, Mg–P 3.1 per nm² at 2.74–2.77 Å", "structure": {"cell_A": [[3.912, 5.561, 0.0], [-7.824, 5.561, 0.0], [0.0, 0.0, 60.48]], "symbols": "Ga As Ga P Ga As Ga P Ga As Ga P Ga As Ga P Ga As Ga P Ga As Ga P Ga As Ga P Ga As Ga P Ga As Ga P Ga As Ga P Ga As Ga P Ga As Ga P Ga As Ga P Ga As Ga P Ga As Ga P Ga As Ga P Ga As Ga P Ga As Ga P Te Mg Mg Te Te Te Te Mg Mg Te Te Te Te Mg Mg Te Te Te Te Mg Mg Te Te Te Te Mg Mg Te Te Te Te Mg Mg Te Te Te Te Mg Mg Te Te Te Te Mg Mg Te Te Te Te Mg Mg Te Te Te", "substrate_atoms": 72, "positions_from_the_learned_potential_A": [[-5.87, 4.55, 7.83], [-3.91, 5.73, 7.1], [-3.91, 7.0, 9.22], [-1.95, 8.34, 9.36], [-1.95, 9.71, 11.32], [-3.91, 5.6, 11.26], [-3.91, 7.0, 13.24], [-1.96, 8.34, 13.24], [-1.96, 9.68, 15.2], [-3.91, 5.56, 15.2], [-3.91, 7.0, 17.15], [-1.96, 8.34, 17.15], [-1.96, 9.68, 19.11], [-3.91, 5.56, 19.11], [-3.91, 7.0, 21.07], [-1.96, 8.34, 21.07], [-1.96, 9.68, 23.02], [-3.91, 5.56, 23.02], [-3.93, 7.0, 24.96], [-1.97, 8.34, 25.0], [-1.95, 9.69, 26.99], [-3.93, 5.58, 26.91], [-4.01, 7.17, 28.74], [-1.97, 8.39, 29.06], [1.96, 4.55, 7.83], [0.0, 0.17, 7.1], [0.01, 1.43, 9.22], [-5.86, 8.34, 9.36], [1.96, 4.15, 11.32], [0.0, 0.04, 11.26], [0.0, 1.44, 13.24], [-5.87, 8.34, 13.24], [1.96, 4.12, 15.2], [0.0, 0.0, 15.2], [0.0, 1.44, 17.15], [-5.87, 8.34, 17.15], [1.96, 4.12, 19.11], [0.0, 0.0, 19.11], [0.0, 1.44, 21.07], [-5.87, 8.34, 21.07], [1.96, 4.12, 23.02], [0.0, 0.0, 23.02], [0.01, 1.44, 24.99], [1.96, 2.81, 24.99], [1.99, 4.15, 26.97], [-7.79, 5.58, 26.97], [0.03, 1.63, 28.78], [1.96, 3.01, 29.02], [-1.96, 4.55, 7.83], [0.0, 5.73, 7.1], [0.01, 7.0, 9.22], [-1.95, 2.78, 9.36], [-1.95, 4.15, 11.32], [0.0, 5.6, 11.26], [0.0, 7.0, 13.24], [-1.96, 2.78, 13.24], [-1.96, 4.12, 15.2], [0.0, 5.56, 15.2], [0.0, 7.0, 17.15], [-1.96, 2.78, 17.15], [-1.96, 4.12, 19.11], [0.0, 5.56, 19.11], [0.0, 7.0, 21.07], [-1.96, 2.78, 21.07], [-1.96, 4.12, 23.02], [0.0, 5.56, 23.02], [-0.01, 6.99, 24.97], [-1.97, 2.76, 24.95], [-2.02, 4.06, 26.93], [-0.04, 5.48, 26.9], [-0.01, 7.27, 28.45], [-1.99, 2.83, 28.91], [-4.55, 3.81, 53.38], [1.94, 4.82, 51.75], [-2.0, 7.57, 51.8], [-0.42, 3.29, 52.23], [0.43, 0.64, 52.34], [-3.61, 5.31, 51.25], [0.4, 6.85, 50.64], [-5.98, 6.11, 49.73], [-1.89, 3.43, 49.68], [-2.59, 8.89, 49.43], [-5.32, 8.86, 49.5], [-0.48, 5.49, 48.38], [-0.49, 1.33, 48.17], [-1.98, 7.51, 47.03], [1.93, 4.73, 47.03], [-4.44, 6.01, 47.03], [-3.44, 3.45, 47.03], [0.43, 2.6, 45.9], [-3.48, 9.54, 45.6], [-1.98, 3.34, 44.47], [-5.9, 6.12, 44.47], [1.34, 6.08, 44.47], [-1.39, 6.16, 44.47], [-4.4, 8.26, 43.34], [-4.39, 4.08, 43.05], [1.93, 4.73, 41.92], [-1.98, 7.51, 41.92], [-0.53, 3.23, 41.92], [0.47, 0.67, 41.91], [-3.49, 5.38, 40.78], [0.43, 6.76, 40.49], [-5.9, 6.12, 39.36], [-1.99, 3.34, 39.36], [-2.57, 8.86, 39.36], [-5.31, 8.94, 39.36], [-0.49, 5.48, 38.23], [-0.48, 1.3, 37.93], [-1.98, 7.51, 36.8], [1.93, 4.73, 36.81], [-4.44, 6.01, 36.81], [-3.44, 3.45, 36.8], [0.41, 2.59, 35.66], [-3.49, 9.57, 35.38], [-2.02, 3.31, 34.35], [-5.88, 6.12, 34.31], [1.4, 6.04, 34.19], [-1.33, 6.19, 34.23], [-4.3, 8.17, 33.12], [-4.33, 4.21, 32.83], [1.99, 4.31, 31.47], [-1.91, 7.74, 31.73], [-0.49, 3.22, 32.01], [0.21, 0.63, 31.3], [-3.16, 5.52, 30.67]], "relaxed_positions_A": [[-5.87, 4.55, 7.83], [-3.91, 5.73, 7.1], [-3.91, 7.0, 9.22], [-1.95, 8.34, 9.36], [-1.95, 9.71, 11.32], [-3.91, 5.6, 11.26], [-3.91, 7.0, 13.24], [-1.96, 8.34, 13.24], [-1.96, 9.68, 15.2], [-3.91, 5.56, 15.2], [-3.91, 7.0, 17.15], [-1.96, 8.34, 17.15], [-1.96, 9.68, 19.11], [-3.91, 5.56, 19.11], [-3.91, 7.0, 21.07], [-1.96, 8.34, 21.07], [-1.96, 9.68, 23.02], [-3.91, 5.56, 23.02], [-3.92, 7.01, 24.97], [-1.96, 8.34, 25.0], [-1.95, 9.68, 26.98], [-3.93, 5.57, 26.92], [-4.0, 7.17, 28.75], [-1.97, 8.39, 29.04], [1.96, 4.55, 7.83], [0.0, 0.17, 7.1], [0.01, 1.43, 9.22], [-5.86, 8.34, 9.36], [1.96, 4.15, 11.32], [0.0, 0.04, 11.26], [0.0, 1.44, 13.24], [-5.87, 8.34, 13.24], [1.96, 4.12, 15.2], [0.0, 0.0, 15.2], [0.0, 1.44, 17.15], [-5.87, 8.34, 17.15], [1.96, 4.12, 19.11], [0.0, 0.0, 19.11], [0.0, 1.44, 21.07], [-5.87, 8.34, 21.07], [1.96, 4.12, 23.02], [0.0, 0.0, 23.02], [0.02, 1.45, 24.99], [1.97, 2.81, 24.99], [2.01, 4.15, 26.97], [-7.78, 5.58, 26.97], [0.04, 1.63, 28.78], [1.97, 3.0, 29.01], [-1.96, 4.55, 7.83], [0.0, 5.73, 7.1], [0.01, 7.0, 9.22], [-1.95, 2.78, 9.36], [-1.95, 4.15, 11.32], [0.0, 5.6, 11.26], [0.0, 7.0, 13.24], [-1.96, 2.78, 13.24], [-1.96, 4.12, 15.2], [0.0, 5.56, 15.2], [0.0, 7.0, 17.15], [-1.96, 2.78, 17.15], [-1.96, 4.12, 19.11], [0.0, 5.56, 19.11], [0.0, 7.0, 21.07], [-1.96, 2.78, 21.07], [-1.96, 4.12, 23.02], [0.0, 5.56, 23.02], [-0.01, 6.99, 24.97], [-1.97, 2.76, 24.96], [-2.02, 4.06, 26.94], [-0.04, 5.47, 26.91], [-0.0, 7.27, 28.45], [-1.98, 2.82, 28.93], [-4.54, 3.82, 53.42], [1.94, 4.83, 51.78], [-2.0, 7.58, 51.84], [-0.42, 3.3, 52.26], [0.44, 0.65, 52.37], [-3.61, 5.32, 51.28], [0.4, 6.86, 50.67], [-5.98, 6.12, 49.76], [-1.89, 3.44, 49.72], [-2.59, 8.9, 49.46], [-5.32, 8.87, 49.53], [-0.48, 5.5, 48.42], [-0.49, 1.34, 48.2], [-1.98, 7.52, 47.06], [1.93, 4.74, 47.06], [-4.44, 6.02, 47.06], [-3.44, 3.46, 47.06], [0.43, 2.61, 45.93], [-3.48, 9.55, 45.63], [-1.98, 3.35, 44.51], [-5.9, 6.13, 44.5], [1.34, 6.09, 44.5], [-1.39, 6.17, 44.51], [-4.4, 8.27, 43.37], [-4.39, 4.1, 43.08], [1.93, 4.74, 41.95], [-1.98, 7.52, 41.95], [-0.52, 3.24, 41.95], [0.47, 0.68, 41.94], [-3.48, 5.39, 40.82], [0.43, 6.77, 40.52], [-5.89, 6.13, 39.39], [-1.98, 3.35, 39.39], [-2.57, 8.87, 39.39], [-5.3, 8.95, 39.39], [-0.48, 5.49, 38.26], [-0.48, 1.31, 37.96], [-1.98, 7.52, 36.83], [1.93, 4.74, 36.84], [-4.44, 6.02, 36.84], [-3.44, 3.46, 36.83], [0.42, 2.61, 35.69], [-3.49, 9.58, 35.38], [-2.02, 3.33, 34.36], [-5.87, 6.14, 34.3], [1.39, 6.04, 34.21], [-1.34, 6.21, 34.24], [-4.33, 8.22, 33.12], [-4.34, 4.22, 32.82], [1.97, 4.34, 31.44], [-1.94, 7.76, 31.71], [-0.53, 3.26, 31.98], [0.22, 0.66, 31.32], [-3.14, 5.49, 30.67]], "largest_force_eV_per_A": 0.027}, "notes_on_the_results": {"warnings": ["MgTe₂'s bare levels, and so the dipole, are those of its partly filled plane, and may be far from a real surface's. So may the line-up, where the crystals hardly bond."]}, "run_times": ["structure search with the learned potential PET-MAD and D3 (126 atoms): 409 s on 16 vCPUs (AMD EPYC).", "r²SCAN+rVV10 potentials and edges of a bulk crystal in our DFT code, 2 runs (4 to 12 atoms): 6 to 7 s each on 16 vCPUs (AMD EPYC, Intel Xeon).", "HSE06 band edges of a bulk crystal in our DFT code, 2 runs (4 to 12 atoms): 6 to 18 s each on 16 vCPUs (AMD EPYC).", "r²SCAN+rVV10 relaxation of a slab in our DFT code, 5 runs (54 to 126 atoms): 53 to 436 s each on 16 vCPUs (AMD EPYC).", "r²SCAN+rVV10 single point of a slab in our DFT code, 5 runs (54 to 126 atoms): 45 to 201 s each on 16 vCPUs (AMD EPYC)."]}